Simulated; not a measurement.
{"subject": "The ideal tensile strength of the Σ5 (210)[001] symmetric tilt boundary of Al (fcc), with Cd in place of Al", "series": ["Tensile strength of the Σ5 (210)[001] symmetric tilt boundary of Al (fcc) with guests, at 5.6 atoms per nm²", "Tensile strength of grain boundaries of Al (fcc) with Cd"], "method": "Plane-wave PAW DFT in VASP 6.6.1 (our patched build, which its runs name), at 0 K, without vibrations or spin–orbit coupling. A periodic bicrystal is stretched along its boundaries' normal, with its width held at the bulk's and no shear strain, and its atoms are relaxed at each step. The strength is the highest normal stress on that path. r²SCAN, PBEsol and RPBE each have a path of their own, on their own lattice and with their own random shaking. The cell is too small for a crack or a dislocation to start locally, so this is an ideal strength, far above a real one. The cell has 32 sites, is 4.0 Å across at its narrowest, and has two equivalent boundaries about 15 Å apart. Their starting form was proposed by a search on potentials, relaxed by DFT in our DFT code, and scaled to VASP's lattice. Strains count from that clean cell's height. Each boundary has one Cd atom for every 0.18 nm², started at the site that was lowest for it in a wider cell, though another may be lower at this coverage. Whether so much would gather there isn't tested. A large guest's path starts compressed, and that of a small one on a site may start stretched. The clean boundary is pulled in the same cell, which may be wider than its smallest repeat, and so weaker. The steps are of 3% strain, until the stress has fallen by a fifth, or for three steps after its highest. A bicrystal goes on past such a fall while it has slid more than it has opened, and for up to six steps after its highest while its stress is rising again. Two more, of 1.5% and 0.75%, then start from the highest point so far, and from any earlier peak that it fell a fifth from. Each step's start is shaken by 0.02 Å, and relaxed without symmetry, by an optimiser of ours, to 0.008 eV/Å, or until its stress is 30% under the highest. So a stress that is marked as not fully relaxed shows only where we stopped, and might have fallen to nothing. No test for saddles follows, and the highest point usually lies slightly past an instability. The datasets are Al and Cd, the cutoff is 450 eV, and the Gaussian smearing is 0.15 eV. The bicrystal's mesh is 12×10×2. Stresses are corrected for the basis's own (Pulay) stress, which was found from the bulk's energies, and is +0.0 GPa in r²SCAN. The k-points that are listed for the lattice's runs are counted before the crystal's symmetry reduced them. The paths have no spin.", "known_errors": "In our tests, other shaking and a finer k-mesh changed 15 strengths of six boundaries by a median 2%, but one by over 10% (Cu with Bi), and moved Cu's stresses before the peak by up to 9% of its strength, and Al's by about 5%. Merely rerunning an Ir boundary that rearranges changed its strength by up to 12%. Doubling the cell's narrow side lowered the strength of Mo's Σ5 (310) by 11%, and made the Σ3 (111) of Mo and W give way sooner too, but didn't change that of NiAl's Σ5 (310). A second code, our DFT code, with the unstretched cell's height and shear relaxed, gave seven r²SCAN strengths from 5% lower to 0.5% higher. ", "lab_check": "This sort passed its lab check, of the sign of a guest's effect in metals, but with no margin. By the median of two or three boundaries, r²SCAN had the right sign for 36 of 37 pairs of guest and metal that mechanical tests find embrittled, and for 4 of 6 that they find strengthened. Three of those six changes are within 2% of zero, and it wrongly has Th weaken Ir by about 30%. Two more pairs had too few values. Most of the measurements are loose, and the strengths' sizes are unchecked.", "the_clean_boundary": {"strain_percent_and_stress_GPa": {"r²SCAN": [[0.0], [6.0], [9.0, 8.4], [12.0, 9.5], [15.0, 10.3], [16.5, 10.7], [17.25, 10.8], [18.0, 6.5, "not fully relaxed"]], "PBEsol": [[0.0], [6.0], [9.0, 7.4], [12.0, 8.3], [15.0, 9.1], [18.0, 9.8], [21.0, 10.2], [24.0, 10.8], [27.0, 11.0], [27.75, 7.6, "not fully relaxed"], [28.5, 7.4, "not fully relaxed"], [30.0, 7.4, "not fully relaxed"]], "RPBE": [[0.0], [6.0], [9.0, 6.7], [12.0, 7.5], [15.0, 8.2], [18.0, 8.8], [21.0, 9.1], [22.5, 9.4], [23.25, 9.5], [24.0, 6.2, "not fully relaxed"]]}, "strength_GPa": {"r²SCAN": 10.8, "PBEsol": 11.0, "RPBE": 9.5}, "r²SCAN_at_the_highest_stress": {"mean_sideways_stress_GPa": 7.5, "shear_stress_on_the_plane_GPa": 0.0}, "r²SCAN_structures": {"most_stretched_bond": {"atoms": "Al–Al", "length_A": {"at_0_percent": 3.04, "at_the_highest_stress": 3.71}, "its_nearer_atom_from_a_boundary_A": 0.0}, "roomiest_hole": {"at_0_percent": {"radius_to_the_nearest_nucleus_A": 2.3, "that_atom's_first_distance_from_a_boundary_A": 0}, "at_the_highest_stress": {"radius_to_the_nearest_nucleus_A": 2.5, "that_atom's_first_distance_from_a_boundary_A": 1}, "at_18_percent_not_fully_relaxed": {"radius_to_the_nearest_nucleus_A": 3.2, "that_atom's_first_distance_from_a_boundary_A": 0}}, "largest_sideways_slip_between_neighbours_A": {"at_the_highest_stress": 0.2, "at_18_percent_not_fully_relaxed": 0.5}}}, "the_boundary_with_Cd": {"strain_percent_and_stress_GPa": {"r²SCAN": [[0.0, -3.1], [0.8], [6.0, 3.8], [9.0, 6.0], [12.0, 7.5], [13.5, 8.0], [14.25, 8.0], [15.0, 5.1, "not fully relaxed"], [18.0, 5.7]], "PBEsol": [[0.0, -2.0], [1.3], [6.0, 3.9], [9.0, 5.7], [12.0, 7.2], [15.0, 8.1], [18.0, 8.7], [18.75, "not fully relaxed"], [19.5, 6.0, "not fully relaxed"], [21.0, 5.6, "not fully relaxed"]], "RPBE": [[0.0, -2.5], [0.6], [6.0, 2.9], [9.0, 4.6], [12.0, 5.9], [13.5], [14.25], [15.0, 3.1, "not fully relaxed"]]}, "strength_GPa": {"r²SCAN": 8.0, "PBEsol": 8.7, "RPBE": 6.1}, "r²SCAN_at_the_highest_stress": {"mean_sideways_stress_GPa": 4.8, "shear_stress_on_the_plane_GPa": 0.0}, "r²SCAN_structures": {"most_stretched_bond": {"atoms": "Al–Al", "length_A": {"at_0_percent": 2.62, "at_the_highest_stress": 3.34}, "its_nearer_atom_from_a_boundary_A": 1.3}, "roomiest_hole": {"at_0_percent": {"radius_to_the_nearest_nucleus_A": 2.4, "that_atom's_first_distance_from_a_boundary_A": 2}, "at_the_highest_stress": {"radius_to_the_nearest_nucleus_A": 2.6, "that_atom's_first_distance_from_a_boundary_A": 0}, "at_18_percent": {"radius_to_the_nearest_nucleus_A": 3.0, "that_atom's_first_distance_from_a_boundary_A": 0}}, "largest_sideways_slip_between_neighbours_A": {"at_the_highest_stress": 0.1, "at_18_percent": 2.7}}}, "result": {"strength_GPa": {"r²SCAN": 8.0, "PBEsol": 8.7, "RPBE": 6.1}, "change_from_the_clean_boundary_percent": {"r²SCAN": -26.1, "PBEsol": -20.5, "RPBE": -35.8}, "agreement": "The methods span 30% of the highest strength. In r²SCAN, PBEsol and RPBE it's weaker than the clean boundary."}, "structure": {"about": "The bicrystal at its highest stress, relaxed in r²SCAN, in Cartesian Å. Its boundaries began near 0.5 and 0.0 of its height.", "cell": [[3.989, 0.0, 0.0], [-1.994, 4.459, 0.0], [0.0, 0.0, 33.727]], "atoms": ["Al 2.01 3.63 1.67", "Al 0.01 1.79 2.68", "Al 2.00 -0.01 3.65", "Al 2.00 2.68 4.59", "Al 0.01 0.91 5.58", "Al 0.01 3.59 6.52", "Al 2.00 1.80 7.47", "Al 0.01 0.01 8.43", "Al 0.01 2.67 9.40", "Al 2.00 0.89 10.35", "Al 2.00 3.56 11.29", "Al 0.01 1.80 12.27", "Al 0.01 4.48 13.22", "Al 2.00 2.68 14.18", "Al 0.00 0.85 15.19", "Al 0.00 0.84 18.53", "Al 2.00 2.67 19.54", "Al 0.00 4.47 20.51", "Al 0.01 1.79 21.45", "Al 2.00 3.56 22.44", "Al 2.00 0.88 23.38", "Al 0.01 2.67 24.33", "Al 0.01 0.00 25.30", "Al 2.00 1.80 26.27", "Al 0.01 3.59 27.22", "Al 0.01 0.91 28.15", "Al 2.00 2.68 29.14", "Al 2.00 -0.01 30.09", "Al 0.01 1.79 31.05", "Al 2.01 3.63 32.06", "Cd -0.01 3.41 16.86", "Cd 2.03 1.06 33.73"]}, "run_times": ["r²SCAN stresses of the perfect crystal, for its lattice, in VASP (1 atoms): 55 s on 16 vCPUs (AMD EPYC).", "PBEsol stresses of the perfect crystal, for its lattice, in VASP (1 atoms): 21 s on 16 vCPUs (AMD EPYC).", "RPBE stresses of the perfect crystal, for its lattice, in VASP (1 atoms): 25 s on 16 vCPUs (Intel Xeon).", "r²SCAN relaxation in VASP, 18 runs (32 atoms): 599 to 5,451 s each on 32 vCPUs (AMD EPYC, Intel Xeon).", "PBEsol relaxation in VASP, 23 runs (32 atoms): 283 to 2,606 s each on 32 vCPUs (AMD EPYC, Intel Xeon).", "RPBE relaxation in VASP, 19 runs (32 atoms): 335 to 1,920 s each on 32 vCPUs (AMD EPYC, Intel Xeon)."]}